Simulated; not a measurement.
{"formula": "V7Al", "space_group": "Cmmm", "property": "magnetocrystalline anisotropy and orbital moments", "method": {"name": "r²SCAN with spin–orbit coupling, in the projected form, by second variation, summed by tetrahedra, without the spins' canting", "program": "dft", "known_error": "On 20 ferromagnetic metals in our tests, given their measured structures and orders, it had the measured easy direction for 16 and the anisotropy constant within a factor of two for 10, but another order can reverse its sign. r²SCAN has no unique form for spins that can tilt. On 60 random magnets with small cells, in the DFT code but with smearing, older PAW data and coarser k-meshes, the spin–orbit part in its multicollinear form, which we trust less, differed from the projected form's by a median of 21%, and had the other sign for 6."}, "notes": ["The anisotropy is for 0 K, and includes the dipolar energy. We haven't tested the orbital moments against measurements."], "caution": "Some of these results are doubtful; see the notes after them.", "structure": {"cell": {"a": 6.052, "b": 8.606, "c": 4.149}, "sites": [["V", "2a", 0, 0, 0], ["V", "4e", 0.25, 0.25, 0], ["V", "4h", 0.2225, 0, 0.5], ["V", "4j", 0, 0.2599, 0.5], ["Al", "2b", 0.5, 0, 0]], "relaxed_in": "r²SCAN", "starting_structure": "a guess, made by putting other elements into another crystal's structure, and relaxing or resizing it with learned potentials"}, "values": {"anisotropy_constant_MJ_per_m3": 0.022, "anisotropy_energy_meV_per_magnetic_atom": 0.0074, "easy_axis": "c", "hard_axis": "b", "direction_is_clear_of_the_k_point_error": false, "spin_magnetisation_T": 0.1, "orbital_moments_μB": {"spins along c": {"V1": -0.002, "V2": -0.007, "V3": -0.01}, "spins along a": {"V1": -0.003, "V2": -0.005, "V3": -0.01}}}, "ground_state": {"method": "r²SCAN", "program": "dft", "energy_above_hull_meV_per_atom": null, "magnetic_order": "ferrimagnetic", "kind_of_order_is_decided_in_this_method": false}, "notes_on_the_results": {"notes": ["In the calculated order, spins are opposed in all of the V3–V3 pairs at 2.69 Å and in all at 3.36 Å. An element's sites are numbered as they come in the structure. The real crystal's pattern can be another.", "Spin–orbit coupling is added to the collinear state by second variation. In r²SCAN the spin moments within atomic spheres are V1 0.13, V2 0.29, V3 ±0.61 μB.", "The easiest direction comes out as c. Spins along a cost 0.0074 meV per magnetic atom more, and along b, the hardest, 0.0097. The barrier between the first two is K = 0.0219 MJ/m³, to within about 0.0133 from the k-points and how they are summed. K is too near its error, so which direction is easier isn't settled.", "In meV per magnetic atom, the energy along a less that along c is made of +0.0022 from spin–orbit coupling in second variation with smearing, +0.0018 from removing the smearing and +0.0033 from the dipolar fields between the atoms (without a sample's shape). Half the change in each element's spin–orbit energy is V +0.0023, Al +0.0000. That splits what two elements cause together equally between them, and would add up to the first part if second order were exact. The shares leave out what removing the smearing adds, so they are at best a rough guide to which element causes the anisotropy.", "Orbital moments are means over a site's atoms, projected on orthogonalised (Löwdin) atomic orbitals, in second variation, and positive where parallel to the atom's spin.", "The anisotropy field 2|K|/M would be 0.54 T and the hardness 1.62, but no field, magnetic hardness or energy product is given as a value, since K's sign isn't settled.", "The dipolar part is summed over the spin density of the run without spin–orbit coupling. It leaves out each atom's field on itself, taking an atom to be all the points that lie nearest to it. With touching spheres as the atoms, it would be +0.0034 meV per magnetic atom, in place of +0.0033.", "In its projected form, r²SCAN sees the spin density only along the direction that is being tested, so a tilt of the spins away from that direction has no exchange field. Symmetry lets the spins cant when they lie along some of these directions. The projected form leaves out the energy of that canting, which can exceed the whole anisotropy, and reverse its sign.", "The finest k-mesh has 3,528 points. The directions' energies are summed on it by tetrahedra, which have no smearing but converge more slowly with the k-mesh. The density, the spin and orbital moments and the elements' shares have a Gaussian smearing of 0.1 eV. The PAW data and the cutoff, of 429 eV, are the defaults of the DFT code.", "The remaining notes are on the crystal's structure and ground state.", "Learned potentials relaxed some other structures of this formula and put them higher, and DFT didn't calculate them, so one may still be lower.", "The magnetic order is undecided, since the lowest states are too close to rank with confidence. DFT often gives a metal weak moments that the real one lacks, so this one's may not be real.", "The energy above the hull isn't given."]}, "run_times": {"this_property": ["r²SCAN single point (8 atoms, 441 k-points, spin-polarised): 43 s on 4 vCPUs (Intel Xeon).", "NumPy and SciPy, dipolar sum over the spin density: 4 s on 4 vCPUs (Intel Xeon).", "r²SCAN single point with force-theorem magnetic anisotropy, continued from the converged state (8 atoms, 441 k-points, 3,528-point k-mesh for the non-self-consistent bands, spin-polarised): 5.7 min on 4 vCPUs (Intel Xeon).", "Together these used 26 vCPU-minutes."]}}